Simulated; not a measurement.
{"formula": "CaMgRhIn3", "space_group": "Pmma", "property": "plasma frequency and Fermi velocity", "method": {"name": "r²SCAN", "program": "The DFT code and BoltzTraP2 26.3.1", "known_error": "In our tests on 28 metals, its plasma frequencies missed the measured ones by 13% in the median and were mostly too high, most of all in the magnets Fe and FeSn, at 1.7 and 2.6 times the measured."}, "notes": ["BoltzTraP2 interpolated the bands from 924 irreducible k-points. The sums over the Fermi surface are at 300 K, without spin–orbit coupling. The plasma frequency is Drude's, unscreened. All electrons are taken to have one mean free path λ, which isn't calculated. Correlations that make electrons heavier are left out."], "structure": {"cell": {"a": 8.848, "b": 4.008, "c": 7.545}, "sites": [["Ca", "2e", 0.25, 0, 0.4039], ["Mg", "2a", 0, 0, 0], ["Rh", "2e", 0.25, 0, 0.8075], ["In", "2f", 0.25, 0.5, 0.0619], ["In", "4j", 0.0575, 0.5, 0.6917]], "relaxed_in": "r²SCAN", "starting_structure": "a guess, made by putting other elements into another crystal's structure, and relaxing or resizing it with learned potentials"}, "values": {"plasma_frequency_eV": 3.81, "rms_fermi_velocity_1e5_m_per_s": 5.78, "resistivity_times_mean_free_path_1e-16_ohm_m2": 20.9, "lowest_plasma_frequency_eV": 3.12, "highest_plasma_frequency_eV": 4.79, "resistivity_times_mean_free_path_along_best_axis_1e-16_ohm_m2": 13.3, "resistivity_times_mean_free_path_along_worst_axis_1e-16_ohm_m2": 29.5}, "ground_state": {"method": "r²SCAN", "program": "dft", "energy_above_hull_meV_per_atom": 5, "magnetic_order": "none"}, "notes_on_the_results": {"notes": ["The plasma frequency is 4.79 eV along b, 3.29 along c and 3.12 along a, with a root mean square of 3.81. On their own k-mesh, these sums have 0.37 states per eV and atom at the Fermi level.", "The resistivity times λ is 13.3 × 10⁻¹⁶ Ω m² along b, 28.6 along c and 29.5 along a, with a harmonic mean of 20.9."]}, "run_times": {"this_property": ["r²SCAN single point with band energies, 7 runs (12 atoms, 168 k-points): from 9 s (bands at 60 k-points) to 32 s (bands at 924 k-points) on 16 vCPUs (AMD EPYC), summing to 2.4 min.", "BoltzTraP2, band interpolation and Boltzmann transport, 4 runs (12 atoms, 6 bands): from 4 s (60 irreducible k-points) to 6 s (924 irreducible k-points) on 4 vCPUs (AMD EPYC), summing to 21 s.", "Together these used 40 vCPU-minutes."]}}